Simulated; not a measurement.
{"formula": "Ba2BN2H", "space_group": "Pnma", "property": "effective masses", "method": {"name": "r²SCAN without spin–orbit coupling or phonons, as the bare bands' conductivity masses, averaged over each edge's carriers at 300 K", "program": "The DFT code and BoltzTraP2 26.3.1", "known_error": "In our tests against HSE06 with spin–orbit coupling, r²SCAN's mean masses were 8% off for the electrons of 12 semiconductors and 13% off for the holes of nine, which were mostly too light."}, "notes": ["A carrier's mass is the harmonic mean over directions.", "The distance to the next band is the least at one k-point, among the states within 0.1 eV of the edge.", "The remaining notes are on the crystal's structure and ground state.", "The gap in r²SCAN is typically 20 to 30% too narrow, by our tests."], "values": {"electron_mass_mₑ": 0.99, "electron_masses_by_direction_mₑ": {"along b": 0.64, "along a": 1.2, "along c": 1.6}, "electron_density_of_states_mass_mₑ": 1.1, "effective_density_of_conduction_states_at_300_K_per_cm3": 2.8e+19, "conduction_bottom_at": "Γ", "distance_to_the_next_conduction_band_eV": 0.23, "hole_mass_mₑ": 2.0, "hole_masses_by_direction_mₑ": {"along a": 1.2, "along b": 1.7, "along c": 11}, "hole_density_of_states_mass_mₑ": 2.4, "effective_density_of_valence_states_at_300_K_per_cm3": 9.2e+19, "valence_top_at": "Γ", "distance_to_the_next_valence_band_eV": 0.0}, "structure": {"cell": {"a": 10.664, "b": 4.197, "c": 10.515}, "sites": [["Ba", "4c", 0.0308, 0.25, 0.1647], ["Ba", "4c", 0.1798, 0.25, 0.5104], ["B", "4c", 0.2198, 0.25, 0.8273], ["N", "4c", 0.1394, 0.25, 0.9263], ["N", "4c", 0.3094, 0.25, 0.7385], ["H", "4c", 0.4494, 0.25, 0.0934]], "relaxed_in": "r²SCAN", "starting_structure": "a guess, made by putting other elements into another crystal's structure, and relaxing or resizing it with learned potentials"}, "ground_state": {"method": "r²SCAN", "program": "dft", "energy_above_hull_meV_per_atom": 0, "magnetic_order": "none"}, "run_times": {"this_property": ["r²SCAN single point with band energies, 6 runs (24 atoms, 24 k-points): from 8 s (bands at 28 k-points) to 46 s (bands at 320 k-points) on 16 vCPUs (Intel Xeon), summing to 2.6 min.", "BoltzTraP2, band interpolation and Boltzmann transport (24 atoms, 10 bands, 486 irreducible k-points): 14 s on 4 vCPUs (Intel Xeon).", "Together these used 43 vCPU-minutes."]}}